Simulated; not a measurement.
{"material": "Fm-3m MgO(100) on C2/c Ba₂ZnO₃(001)", "family": "junctions of semiconductors and insulators", "design": {"substrate": "Ba2ZnO3", "film": "MgO", "fit": 1}, "method": "One abrupt interface between two stoichiometric slabs in vacuum, at 0 K, with the film strained to the substrate. Indices are on the axes of each space group's standard setting. Each crystal was relaxed beforehand in r²SCAN+rVV10 in VASP. The learned potential PET-MAD ranked its faces and endings, and with D3 chose the arrangement, and but for magnetic metals and some other magnets set the film's thinning and inner displacements and each slab's far face, which DFT holds as they are. r²SCAN+rVV10 in our DFT code (PAW, 480 eV, dipole correction) relaxed up to 6 Å on each side of the interface, and the same atoms of each slab alone, for up to three pairs of endings. The values are those of the pair with the highest work of separation less the cost of its two cuts, which is the potential's less what the bare slabs gain in DFT. Band edges are those of the unstrained bulk crystals in HSE06, plus any spin–orbit shift from r²SCAN in VASP, lined up by the atoms' potentials in each slab's middle, and followed to the interface along any field there.", "check_against_measurements": {"summary": "The valence offsets were compared with published measurements on 103 pairs, whatever face was measured, and the conduction offsets on 40, many of them derived from measured gaps. They were 0.91 and 0.93 eV off (root mean square). Half of the valence offsets were within 0.38 eV, but 19 missed by over 1 eV, and the worst by 3.9 eV. Sorted afterwards, those with a face that is said to be made neutral by a partly filled plane, or with a warning of a field, did no better than predicting no change, and those with a gap of over 6 eV were about 1.2 eV off. The work and the dipole are unchecked. About a fifth of the library was added after this comparison: most of its magnets, ordered alloys and semimetals, every crystal of over 24 atoms, and those with Pr, Nd or a noble gas.", "properties": {"valence offset": {"bar": "missed, with a mean error in a change of 0.92 eV, against a bar of 0.35 and 1.76 for predicting no change", "least_change_taken_as_resolved": "0.95 eV"}, "conduction offset": {"bar": "missed, with a mean error in a change of 0.70 eV, against a bar of 0.35 and 1.42 for predicting no change", "least_change_taken_as_resolved": "0.95 eV"}}}, "known_limit": "Our DFT code often warns that a k-mesh, which is shifted off Γ, lacks the crystal's symmetry. For 107 bulk crystals with that warning, the HSE06 gaps were within 0.1 eV of VASP's. Its effect on the slabs is untested.", "warnings": ["Nothing tests whether the two crystals would react, or whether this interface could be grown. Other faces, endings or oxygen contents can give very different values."], "substrate": {"formula": "Ba2ZnO3", "space_group": "C2/c", "lattice_lengths_A": [5.803, 11.328, 12.557], "face": "(001)", "cells_in_the_ending": 1, "outer_planes_before_relaxing": "O, Ba at 0.5 Å, BaO at 1.4 Å, Zn at 1.6 Å", "hse06_gap_eV": 4.47, "r2scan_rvv10_gap_without_spin_orbit_coupling_eV": 3.44, "spin_orbit_coupling_included": true, "bare_ionisation_energy_eV": 5.21, "bare_electron_affinity_eV": 0.74}, "film": {"formula": "MgO", "space_group": "Fm-3m", "lattice_lengths_A": [4.185, 4.185, 4.185], "face": "(100)", "cells_in_the_ending": 1, "outer_planes_before_relaxing": "MgO, MgO at 2.1 Å", "note": "The lattice lengths are the unstrained crystal's, and the bare levels the strained film's.", "hse06_gap_eV": 6.69, "r2scan_rvv10_gap_without_spin_orbit_coupling_eV": 5.78, "spin_orbit_coupling_included": false, "bare_ionisation_energy_eV": 6.17, "bare_electron_affinity_eV": -0.53}, "fit": "4 cells of MgO(100) on 1 of Ba₂ZnO₃(001), with [01-1] along [100], in 32.9 Å² and 108 atoms; the film is strained by −1.9% and −4.3% in the plane and +2.0% along its normal", "values": {"valence_offset_eV": -0.2, "conduction_offset_eV": 2.03, "work_of_separation_J_per_m2": 0.8, "shortest_distance_across_A": 2.0, "interface_dipole_eV": 0.76, "alignment": "straddling (type I), with the lower conduction edge in Ba₂ZnO₃ and the higher valence edge in Ba₂ZnO₃"}, "standard_errors": {}, "definitions": {"valence_offset_eV": "The film's valence edge less the substrate's.", "conduction_offset_eV": "The film's conduction edge less the substrate's.", "work_of_separation_J_per_m2": "The energy to part the interface into two relaxed slabs, with the film still strained.", "shortest_distance_across_A": "The shortest distance between an atom of the substrate and one of the film.", "interface_dipole_eV": "How far joining raises the film's levels against the substrate's, from where a common vacuum level puts them."}, "search": ["the learned potential PET-MAD, with D3's dispersion, relaxed 32 placings, and has a work of separation of 0.96 J/m² for this one", "Ba₂ZnO₃ ends, before relaxing and in one cell of its face, in O, Ba at 0.5 Å, BaO at 1.4 Å, Zn at 1.6 Å", "MgO ends, before relaxing and in one cell of its face, in MgO, MgO at 2.1 Å"], "other_endings": [], "bonding": "shortest distance across 2.00 Å (Mg–O, the film's atom first); contacts within 1.17 times their covalent radii and 0.7 Å of both atoms' shortest: Mg–O 3.0 per nm² at 2.00 Å, Mg–Ba 6.1 per nm² at 3.04–3.95 Å, O–Ba 3.0 per nm² at 3.23 Å", "structure": {"cell_A": [[5.803, 0.0, 0.0], [2.901, 5.664, 0.0], [0.0, 0.0, 50.4]], "symbols": "O Ba O Ba Zn O O Zn Ba O Ba O O Ba O Ba Zn O O Zn Ba O Ba O O Ba O Ba Zn O O Zn Ba O Ba O Mg O Mg O Mg O Mg O Mg O Mg O Mg O Mg O Mg O Mg O Mg O Mg O Mg O Mg O Mg O Mg O Mg O Mg O Mg O Mg O Mg O Mg O Mg O Mg O Mg O Mg O Mg O Mg O Mg O Mg O Mg O Mg O Mg O Mg O Mg O Mg O", "substrate_atoms": 36, "positions_from_the_learned_potential_A": [[6.51, 4.36, 6.62], [3.18, 4.28, 6.94], [2.92, 1.95, 7.79], [6.13, 2.32, 8.0], [3.25, 0.02, 7.95], [7.81, 5.61, 9.08], [4.86, 4.57, 9.11], [3.6, 5.65, 10.2], [3.59, 2.31, 10.38], [6.76, 1.92, 10.6], [6.49, 4.48, 11.31], [3.44, 4.55, 11.84], [3.75, 1.12, 12.7], [0.7, 1.18, 13.22], [6.2, 3.73, 13.94], [3.6, 3.34, 14.19], [6.5, 5.64, 14.32], [8.14, 5.63, 15.41], [2.33, 1.08, 15.41], [3.97, 5.64, 16.49], [6.86, 3.34, 16.63], [4.26, 3.73, 16.87], [3.96, 1.18, 17.6], [0.92, 1.12, 18.11], [7.03, 4.55, 18.97], [3.96, 4.48, 19.47], [3.7, 1.92, 20.24], [6.88, 2.3, 20.4], [6.85, 5.64, 20.6], [8.43, 5.62, 21.77], [5.57, 4.58, 21.69], [1.41, 0.06, 22.85], [4.31, 2.33, 22.78], [1.73, 1.97, 23.02], [7.23, 4.3, 23.78], [4.05, 4.41, 24.24], [6.98, 4.46, 43.77], [5.52, 0.21, 43.78], [5.52, 0.21, 41.64], [6.98, 4.46, 41.62], [1.17, 1.63, 39.51], [5.53, 0.21, 39.49], [5.53, 0.21, 37.37], [4.08, 4.46, 37.37], [6.98, 4.46, 35.24], [5.53, 0.21, 35.24], [5.53, 0.21, 33.1], [4.08, 1.63, 33.1], [6.98, 4.46, 30.97], [5.52, 0.22, 30.99], [5.56, 0.2, 28.82], [6.98, 4.46, 28.87], [6.97, 4.46, 26.87], [5.5, 0.21, 26.66], [4.07, 4.46, 43.77], [2.62, 0.21, 43.78], [2.62, 0.21, 41.64], [4.07, 4.46, 41.62], [4.08, 1.63, 39.51], [2.62, 0.21, 39.49], [2.63, 0.21, 37.37], [6.98, 4.46, 37.37], [4.08, 4.46, 35.24], [2.63, 0.21, 35.24], [2.63, 0.21, 33.1], [1.18, 1.63, 33.1], [4.08, 4.46, 30.97], [2.63, 0.22, 30.99], [2.59, 0.2, 28.82], [4.07, 4.46, 28.92], [4.09, 4.47, 26.21], [2.65, 0.21, 26.68], [1.17, 1.63, 43.77], [2.62, 3.04, 43.78], [2.62, 3.04, 41.64], [1.17, 1.63, 41.62], [4.08, 4.46, 39.51], [2.62, 3.04, 39.49], [2.63, 3.04, 37.37], [4.08, 1.63, 37.37], [1.18, 1.63, 35.24], [2.63, 3.04, 35.24], [2.63, 3.04, 33.1], [6.98, 4.46, 33.1], [1.17, 1.63, 30.96], [2.62, 3.04, 30.99], [2.65, 3.06, 28.82], [1.17, 1.64, 28.83], [1.18, 1.61, 26.68], [2.6, 3.05, 26.65], [4.07, 1.63, 43.77], [5.52, 3.04, 43.78], [5.52, 3.04, 41.64], [4.07, 1.63, 41.62], [6.98, 4.46, 39.51], [5.53, 3.04, 39.49], [5.53, 3.04, 37.37], [1.18, 1.63, 37.37], [4.08, 1.63, 35.24], [5.53, 3.04, 35.24], [5.53, 3.04, 33.1], [4.08, 4.46, 33.1], [4.08, 1.63, 30.96], [5.53, 3.04, 30.99], [5.5, 3.05, 28.82], [4.07, 1.62, 28.84], [4.07, 1.65, 26.76], [5.54, 3.04, 26.65]], "relaxed_positions_A": [[6.51, 4.36, 6.62], [3.18, 4.28, 6.94], [2.92, 1.95, 7.79], [6.13, 2.32, 8.0], [3.25, 0.02, 7.95], [7.81, 5.61, 9.08], [4.86, 4.57, 9.11], [3.6, 5.65, 10.2], [3.59, 2.31, 10.38], [6.76, 1.92, 10.6], [6.49, 4.48, 11.31], [3.44, 4.55, 11.84], [3.75, 1.12, 12.7], [0.7, 1.18, 13.22], [6.2, 3.73, 13.94], [3.6, 3.34, 14.19], [6.5, 5.64, 14.32], [8.14, 5.63, 15.41], [2.33, 1.08, 15.41], [3.97, 5.64, 16.49], [6.86, 3.34, 16.63], [4.26, 3.73, 16.87], [3.96, 1.18, 17.6], [0.92, 1.12, 18.11], [7.03, 4.55, 18.97], [3.97, 4.49, 19.5], [3.71, 1.93, 20.22], [6.88, 2.31, 20.42], [6.86, 5.66, 20.6], [8.46, 5.63, 21.73], [5.6, 4.57, 21.69], [1.42, 0.05, 22.84], [4.33, 2.3, 22.84], [1.75, 1.97, 23.0], [7.25, 4.29, 23.84], [4.05, 4.39, 24.2], [6.96, 4.47, 43.77], [5.51, 0.22, 43.78], [5.51, 0.22, 41.65], [6.96, 4.47, 41.63], [1.16, 1.64, 39.52], [5.52, 0.22, 39.5], [5.52, 0.22, 37.38], [4.07, 4.47, 37.38], [6.97, 4.47, 35.24], [5.52, 0.22, 35.24], [5.52, 0.22, 33.11], [4.07, 1.64, 33.11], [6.97, 4.47, 30.97], [5.52, 0.23, 30.97], [5.55, 0.21, 28.82], [6.97, 4.47, 28.85], [6.96, 4.47, 26.86], [5.48, 0.22, 26.57], [4.06, 4.47, 43.77], [2.61, 0.22, 43.78], [2.61, 0.22, 41.65], [4.06, 4.47, 41.63], [4.06, 1.64, 39.52], [2.61, 0.22, 39.5], [2.62, 0.22, 37.38], [6.97, 4.47, 37.38], [4.07, 4.47, 35.24], [2.62, 0.22, 35.24], [2.62, 0.22, 33.11], [1.16, 1.64, 33.11], [4.07, 4.47, 30.97], [2.62, 0.23, 30.97], [2.58, 0.21, 28.81], [4.06, 4.47, 28.88], [4.08, 4.48, 26.2], [2.64, 0.22, 26.63], [1.16, 1.64, 43.77], [2.61, 3.05, 43.78], [2.61, 3.05, 41.65], [1.16, 1.64, 41.63], [4.06, 4.47, 39.52], [2.61, 3.05, 39.5], [2.62, 3.05, 37.38], [4.07, 1.64, 37.38], [1.16, 1.64, 35.24], [2.62, 3.05, 35.24], [2.62, 3.05, 33.11], [6.97, 4.47, 33.11], [1.16, 1.64, 30.97], [2.61, 3.05, 30.97], [2.64, 3.06, 28.81], [1.16, 1.65, 28.79], [1.17, 1.62, 26.66], [2.59, 3.06, 26.6], [4.06, 1.64, 43.77], [5.51, 3.05, 43.78], [5.51, 3.05, 41.65], [4.06, 1.64, 41.63], [6.97, 4.47, 39.52], [5.52, 3.05, 39.5], [5.52, 3.05, 37.38], [1.16, 1.64, 37.38], [4.07, 1.64, 35.24], [5.52, 3.05, 35.24], [5.52, 3.05, 33.11], [4.07, 4.47, 33.11], [4.07, 1.64, 30.97], [5.52, 3.05, 30.97], [5.49, 3.06, 28.82], [4.07, 1.63, 28.8], [4.06, 1.66, 26.73], [5.54, 3.05, 26.59]], "largest_force_eV_per_A": 0.049}, "run_times": ["structure search with the learned potential PET-MAD and D3 (108 atoms): 135 s on 16 vCPUs (AMD EPYC).", "r²SCAN+rVV10 potentials and edges of a bulk crystal in our DFT code, 2 runs (2 to 24 atoms): 6 to 14 s each on 16 vCPUs (AMD EPYC, Intel Xeon).", "HSE06 band edges of a bulk crystal in our DFT code (24 atoms): 9 s on 60 vCPUs (AMD EPYC).", "HSE06 band edges of a bulk crystal in our DFT code (2 atoms): 4 s on 16 vCPUs (AMD EPYC).", "r²SCAN+rVV10 relaxation of a slab in our DFT code, 3 runs (36 to 108 atoms): 43 to 324 s each on 16 vCPUs (AMD EPYC).", "r²SCAN+rVV10 single point of a slab in our DFT code, 3 runs (36 to 108 atoms): 17 to 109 s each on 16 vCPUs (AMD EPYC, Intel Xeon)."]}